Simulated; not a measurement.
{"material": "P2₁/c Pb₂O₃(100) on Cc BiScO₃(010)", "family": "junctions of semiconductors and insulators", "design": {"substrate": "BiScO3", "film": "Pb2O3", "fit": 1}, "method": "One abrupt interface between two stoichiometric slabs in vacuum, at 0 K, with the film strained to the substrate. Indices are on the axes of each space group's standard setting. Each crystal was relaxed beforehand in r²SCAN+rVV10 in VASP. The learned potential PET-MAD ranked its faces and endings, and with D3 chose the arrangement, and but for magnetic metals and some other magnets set the film's thinning and inner displacements and each slab's far face, which DFT holds as they are. r²SCAN+rVV10 in our DFT code (PAW, 480 eV, dipole correction) relaxed up to 6 Å on each side of the interface, and the same atoms of each slab alone, for up to three pairs of endings. The values are those of the pair with the highest work of separation less the cost of its two cuts, which is the potential's less what the bare slabs gain in DFT. Band edges are those of the unstrained bulk crystals in HSE06, plus any spin–orbit shift from r²SCAN in VASP, lined up by the atoms' potentials in each slab's middle, and followed to the interface along any field there.", "check_against_measurements": {"summary": "The valence offsets were compared with published measurements on 103 pairs, whatever face was measured, and the conduction offsets on 40, many of them derived from measured gaps. They were 0.91 and 0.93 eV off (root mean square). Half of the valence offsets were within 0.38 eV, but 19 missed by over 1 eV, and the worst by 3.9 eV. Sorted afterwards, those with a face that is said to be made neutral by a partly filled plane, or with a warning of a field, did no better than predicting no change, and those with a gap of over 6 eV were about 1.2 eV off. The work and the dipole are unchecked. About a fifth of the library was added after this comparison: most of its magnets, ordered alloys and semimetals, every crystal of over 24 atoms, and those with Pr, Nd or a noble gas.", "properties": {"valence offset": {"bar": "missed, with a mean error in a change of 0.92 eV, against a bar of 0.35 and 1.76 for predicting no change", "least_change_taken_as_resolved": "0.95 eV"}, "conduction offset": {"bar": "missed, with a mean error in a change of 0.70 eV, against a bar of 0.35 and 1.42 for predicting no change", "least_change_taken_as_resolved": "0.95 eV"}}}, "warnings": ["Nothing tests how far the two crystals would react in time, or whether this interface could be grown. Other faces, endings or oxygen contents can give very different values."], "caution": "Some of these results are doubtful; see the notes after them.", "substrate": {"formula": "BiScO3", "space_group": "Cc", "lattice_lengths_A": [9.855, 5.791, 10.05], "face": "(010)", "cells_in_the_ending": 1, "outer_planes_before_relaxing": "O₄, Bi₂O₂ at 0.9 Å, Sc₄ at 1.3 Å, Bi₂O₂ at 1.7 Å", "on_the_relaxed_bare_face": "each element's outermost atom lies at a depth of 0.0 Å for Bi, 0.4 Å for O and 1.5 Å for Sc", "hse06_gap_eV": 3.59, "r2scan_rvv10_gap_without_spin_orbit_coupling_eV": 3.1, "spin_orbit_coupling_included": true, "bare_ionisation_energy_eV": 6.53, "bare_electron_affinity_eV": 2.95}, "film": {"formula": "Pb2O3", "space_group": "P2_1/c", "lattice_lengths_A": [7.562, 5.659, 7.824], "face": "(100)", "cells_in_the_ending": 1, "outer_planes_before_relaxing": "Pb₂O₂, O₂ at 1.4 Å, Pb₂O₂ at 2.2 Å", "on_the_relaxed_bare_face": "each element's outermost atom lies at a depth of 0.0 Å for Pb and 0.2 Å for O", "note": "The lattice lengths are the unstrained crystal's, and the bare levels the strained film's.", "hse06_gap_eV": 1.99, "r2scan_rvv10_gap_without_spin_orbit_coupling_eV": 1.41, "spin_orbit_coupling_included": true, "bare_ionisation_energy_eV": 6.2, "bare_electron_affinity_eV": 4.21}, "fit": "2 cells of Pb₂O₃(100) on 1 of BiScO₃(010), with [01-1] along [100], in 94.0 Å² and 300 atoms; the film is strained by +4.1% and +2.0% in the plane and −2.5% along its normal", "values": {"valence_offset_eV": 0.63, "conduction_offset_eV": -0.97, "work_of_separation_J_per_m2": 0.82, "shortest_distance_across_A": 2.15, "interface_dipole_eV": 0.29, "alignment": "straddling (type I), with the lower conduction edge in Pb₂O₃ and the higher valence edge in Pb₂O₃"}, "standard_errors": {}, "definitions": {"valence_offset_eV": "The film's valence edge less the substrate's.", "conduction_offset_eV": "The film's conduction edge less the substrate's.", "work_of_separation_J_per_m2": "The energy to part the interface into two relaxed slabs, with the film still strained.", "shortest_distance_across_A": "The shortest distance between an atom of the substrate and one of the film.", "interface_dipole_eV": "How far joining raises the film's levels against the substrate's, from where a common vacuum level puts them."}, "search": ["the learned potential PET-MAD, with D3's dispersion, relaxed 32 placings, and has a work of separation of 0.88 J/m² for this one", "BiScO₃ ends, before relaxing and in one cell of its face, in O₄, Bi₂O₂ at 0.9 Å, Sc₄ at 1.3 Å, Bi₂O₂ at 1.7 Å", "Pb₂O₃ ends, before relaxing and in one cell of its face, in Pb₂O₂, O₂ at 1.4 Å, Pb₂O₂ at 2.2 Å"], "other_endings": [], "bonding": "shortest distance across 2.15 Å (O–Bi, the film's atom first); contacts within 1.17 times their covalent radii and 0.7 Å of both atoms' shortest: O–Bi 2.1 per nm² at 2.15–2.17 Å, Pb–O 1.1 per nm² at 2.41 Å", "structure": {"cell_A": [[9.855, 0.0, 0.0], [3.164, 9.539, 0.0], [0.0, 0.0, 60.48]], "symbols": "O O O O O O Bi Bi Sc Sc Sc Sc Bi Bi O O O O O O O O O O O O Bi Bi Sc Sc Sc Sc Bi Bi O O O O O O O O O O O O Bi Bi Sc Sc Sc Sc Bi Bi O O O O O O O O O O O O Bi Bi Sc Sc Sc Sc Bi Bi O O O O O O O O O O O O Bi Bi Sc Sc Sc Sc Bi Bi O O O O O O O O O O O O Bi Bi Sc Sc Sc Sc Bi Bi O O O O O O O O O O O O Bi Bi Sc Sc Sc Sc Bi Bi O O O O O O Pb Pb O O O O Pb Pb O O O O Pb Pb O O O O Pb Pb Pb Pb O O O O Pb Pb O O O O Pb Pb O O O O Pb Pb Pb Pb O O O O Pb Pb O O O O Pb Pb O O O O Pb Pb Pb Pb O O O O Pb Pb O O O O Pb Pb O O O O Pb Pb Pb Pb O O O O Pb Pb O O O O Pb Pb O O O O Pb Pb Pb Pb O O O O Pb Pb O O O O Pb Pb O O O O Pb Pb Pb Pb O O O O Pb Pb O O O O Pb Pb O O O O Pb Pb Pb Pb O O O O Pb Pb O O O O Pb Pb O O O O Pb Pb", "substrate_atoms": 140, "positions_from_the_learned_potential_A": [[7.74, 7.41, 6.58], [2.59, 7.51, 6.63], [5.26, 9.18, 6.94], [6.7, 0.19, 6.91], [3.4, 2.34, 7.37], [6.53, 4.52, 7.63], [7.87, 9.28, 7.42], [4.43, 7.35, 7.47], [4.74, 3.57, 8.09], [7.9, 6.06, 7.95], [1.8, 1.29, 8.02], [11.24, 8.62, 7.76], [7.83, 2.64, 8.17], [11.28, 4.93, 8.29], [9.55, 0.69, 8.27], [10.02, 6.95, 8.36], [3.65, 4.88, 9.1], [9.03, 4.47, 8.77], [5.85, 2.31, 9.17], [1.3, 2.96, 9.28], [3.16, 7.68, 9.36], [7.55, 7.34, 9.52], [10.59, 9.2, 9.78], [2.15, 0.26, 9.74], [8.32, 2.32, 10.33], [11.11, 5.44, 10.41], [9.8, 0.09, 10.33], [9.66, 7.33, 10.48], [9.81, 3.66, 10.74], [3.26, 6.06, 10.78], [6.54, 1.27, 10.83], [6.41, 8.46, 10.86], [3.12, 2.5, 11.11], [6.53, 4.78, 11.2], [4.63, 0.48, 11.22], [5.16, 6.8, 11.25], [8.57, 4.82, 12.01], [3.68, 4.45, 12.03], [1.12, 2.53, 12.04], [6.08, 2.87, 12.09], [7.66, 7.64, 12.42], [2.7, 7.3, 12.46], [5.27, 9.22, 12.48], [6.99, 0.05, 12.5], [3.53, 2.05, 13.3], [6.17, 5.29, 13.3], [4.95, 0.03, 13.35], [4.72, 7.3, 13.37], [4.84, 3.66, 13.67], [8.11, 6.05, 13.69], [1.6, 1.28, 13.71], [11.35, 8.43, 13.73], [8.06, 2.53, 14.04], [1.6, 4.8, 14.05], [9.52, 0.52, 14.1], [10.04, 6.82, 14.1], [3.64, 4.82, 14.91], [8.61, 4.45, 14.93], [6.05, 2.53, 14.94], [1.15, 2.87, 14.98], [2.73, 7.64, 15.32], [7.63, 7.3, 15.36], [10.19, 9.22, 15.37], [2.06, 0.05, 15.39], [8.46, 2.05, 16.2], [11.1, 5.29, 16.2], [0.02, 0.03, 16.25], [9.65, 7.3, 16.26], [9.77, 3.66, 16.57], [3.18, 6.05, 16.59], [6.53, 1.28, 16.61], [6.43, 8.43, 16.63], [3.14, 2.53, 16.93], [6.53, 4.8, 16.95], [4.59, 0.52, 16.99], [5.11, 6.82, 17.0], [8.57, 4.82, 17.8], [3.68, 4.45, 17.82], [1.12, 2.53, 17.83], [6.08, 2.87, 17.88], [7.66, 7.64, 18.21], [2.7, 7.3, 18.26], [5.27, 9.22, 18.27], [6.99, 0.05, 18.29], [3.53, 2.05, 19.09], [6.17, 5.29, 19.1], [4.95, 0.03, 19.14], [4.72, 7.3, 19.16], [4.84, 3.66, 19.46], [8.11, 6.05, 19.48], [1.6, 1.28, 19.5], [11.35, 8.43, 19.52], [8.06, 2.53, 19.83], [1.6, 4.8, 19.84], [9.52, 0.52, 19.89], [10.04, 6.82, 19.89], [3.64, 4.82, 20.7], [8.61, 4.45, 20.72], [6.05, 2.53, 20.73], [1.15, 2.87, 20.77], [2.75, 7.63, 21.06], [7.61, 7.35, 21.14], [10.2, 9.24, 21.16], [2.08, 0.09, 21.25], [8.49, 2.04, 21.94], [11.13, 5.25, 21.97], [9.86, 0.02, 22.0], [9.62, 7.32, 22.07], [9.78, 3.66, 22.35], [3.17, 6.06, 22.39], [6.58, 1.33, 22.46], [6.45, 8.41, 22.5], [3.19, 2.54, 22.67], [6.48, 4.83, 22.81], [4.59, 0.59, 22.8], [4.97, 7.07, 22.91], [8.65, 4.9, 23.52], [4.01, 4.46, 23.38], [1.09, 2.38, 23.53], [6.24, 2.93, 23.71], [7.86, 7.67, 23.91], [2.52, 7.1, 24.06], [5.73, 9.14, 24.53], [7.04, 0.11, 24.07], [3.52, 2.12, 24.83], [6.23, 5.48, 24.91], [4.82, 0.08, 24.94], [4.54, 7.27, 25.14], [4.83, 3.79, 25.23], [8.34, 6.01, 25.15], [1.47, 1.27, 25.14], [11.32, 8.4, 25.09], [7.99, 2.55, 26.28], [11.29, 4.64, 26.31], [3.18, 9.36, 25.66], [9.86, 7.23, 25.89], [3.56, 4.85, 26.29], [8.57, 4.54, 26.5], [5.93, 2.83, 26.62], [1.19, 2.52, 26.64], [6.97, 1.39, 53.54], [6.56, 8.97, 53.9], [5.41, 4.94, 53.69], [9.42, 6.26, 53.66], [4.69, 8.3, 52.61], [8.6, 9.14, 52.58], [9.24, 7.09, 51.81], [6.12, 4.57, 51.84], [7.07, 6.6, 51.45], [11.47, 7.38, 51.51], [7.6, 1.1, 51.17], [3.23, 0.35, 50.67], [5.43, 0.63, 50.64], [5.46, 7.83, 50.65], [6.96, 4.09, 49.94], [9.11, 8.14, 49.92], [6.04, 7.36, 48.69], [5.33, 1.35, 48.69], [7.82, 5.91, 48.54], [11.06, 8.3, 48.54], [7.56, 9.37, 47.07], [4.33, 6.98, 47.07], [9.35, 7.91, 46.92], [6.89, 4.38, 46.93], [5.27, 1.65, 45.75], [6.33, 7.23, 45.75], [6.74, 5.17, 44.97], [10.01, 7.5, 44.96], [7.86, 0.02, 44.83], [8.98, 5.47, 44.82], [8.41, 8.68, 44.0], [3.95, 8.0, 44.01], [6.19, 8.3, 43.86], [6.26, 1.2, 43.87], [11.0, 7.05, 43.09], [6.59, 6.24, 43.09], [6.92, 0.79, 41.91], [6.03, 9.09, 41.9], [11.87, 8.87, 41.76], [8.59, 6.5, 41.76], [5.1, 7.57, 40.29], [5.22, 0.4, 40.29], [6.89, 6.1, 40.14], [10.94, 7.35, 40.14], [5.97, 9.39, 38.97], [7.22, 0.65, 38.96], [10.78, 8.13, 38.19], [7.55, 5.7, 38.18], [8.56, 7.75, 38.05], [6.52, 3.67, 38.04], [5.95, 6.88, 37.21], [4.83, 1.42, 37.23], [7.07, 1.73, 37.08], [6.97, 8.94, 37.09], [8.54, 5.24, 36.3], [10.64, 9.21, 36.3], [7.62, 8.53, 35.13], [3.57, 7.28, 35.12], [9.41, 7.07, 34.98], [6.13, 4.69, 34.98], [5.98, 0.99, 33.51], [5.92, 8.14, 33.51], [10.94, 9.07, 33.36], [8.47, 5.55, 33.36], [3.5, 7.54, 32.1], [7.85, 8.29, 32.08], [8.32, 6.23, 31.39], [11.57, 8.67, 31.4], [6.12, 5.83, 30.92], [10.52, 6.59, 31.08], [6.76, 0.27, 30.5], [5.46, 9.15, 30.48], [7.68, 9.34, 30.2], [4.34, 7.13, 30.15], [12.4, 8.23, 29.48], [8.19, 7.22, 29.44], [5.09, 6.99, 28.24], [4.57, 0.44, 28.25], [6.76, 5.53, 28.44], [10.25, 7.67, 28.36], [3.63, 6.16, 53.54], [9.91, 4.2, 53.9], [8.76, 0.17, 53.69], [2.91, 1.49, 53.66], [8.04, 3.53, 52.61], [2.09, 4.37, 52.58], [2.73, 2.32, 51.81], [12.63, 9.34, 51.84], [10.42, 1.83, 51.45], [4.96, 2.61, 51.51], [4.25, 5.87, 51.17], [9.74, 5.12, 50.67], [2.09, 5.4, 50.64], [8.81, 3.06, 50.65], [3.62, 8.86, 49.94], [2.6, 3.37, 49.92], [9.38, 2.59, 48.69], [11.84, 6.12, 48.69], [1.32, 1.14, 48.54], [4.55, 3.53, 48.54], [10.91, 4.6, 47.07], [7.68, 2.21, 47.07], [2.84, 3.14, 46.92], [3.54, 9.15, 46.93], [11.78, 6.42, 45.75], [9.68, 2.46, 45.75], [0.23, 0.4, 44.97], [3.5, 2.73, 44.96], [4.51, 4.79, 44.83], [2.47, 0.7, 44.82], [1.9, 3.91, 44.0], [7.3, 3.23, 44.01], [9.53, 3.53, 43.86], [2.92, 5.97, 43.87], [4.49, 2.28, 43.09], [9.94, 1.47, 43.09], [3.57, 5.56, 41.91], [9.38, 4.32, 41.9], [5.36, 4.1, 41.76], [2.08, 1.73, 41.76], [8.45, 2.8, 40.29], [1.87, 5.17, 40.29], [10.23, 1.33, 40.14], [4.43, 2.58, 40.14], [9.32, 4.62, 38.97], [3.87, 5.42, 38.96], [4.27, 3.36, 38.19], [1.04, 0.93, 38.18], [2.05, 2.98, 38.05], [3.17, 8.44, 38.04], [9.29, 2.11, 37.21], [11.34, 6.19, 37.23], [3.73, 6.5, 37.08], [10.31, 4.17, 37.09], [2.03, 0.47, 36.3], [4.13, 4.44, 36.3], [10.97, 3.76, 35.13], [6.92, 2.51, 35.12], [2.9, 2.3, 34.98], [12.64, 9.46, 34.98], [2.64, 5.76, 33.51], [9.26, 3.37, 33.51], [4.43, 4.3, 33.36], [1.96, 0.78, 33.36], [6.83, 2.81, 32.17], [1.39, 3.61, 32.19], [1.82, 1.56, 31.44], [5.03, 3.86, 31.4], [9.42, 1.14, 31.14], [4.03, 1.84, 31.17], [3.43, 5.04, 30.44], [8.87, 4.28, 30.44], [11.11, 4.6, 30.23], [7.77, 2.29, 30.27], [5.98, 3.33, 29.52], [1.59, 2.54, 29.56], [8.44, 1.86, 28.27], [11.01, 5.45, 28.27], [0.63, 0.74, 28.36], [4.17, 2.61, 28.23]], "relaxed_positions_A": [[7.74, 7.41, 6.58], [2.59, 7.51, 6.63], [5.26, 9.18, 6.94], [6.7, 0.19, 6.91], [3.4, 2.34, 7.37], [6.53, 4.52, 7.63], [7.87, 9.28, 7.42], [4.43, 7.35, 7.47], [4.74, 3.57, 8.09], [7.9, 6.06, 7.95], [1.8, 1.29, 8.02], [11.24, 8.62, 7.76], [7.83, 2.64, 8.17], [11.28, 4.93, 8.29], [9.55, 0.69, 8.27], [10.02, 6.95, 8.36], [3.65, 4.88, 9.1], [9.03, 4.47, 8.77], [5.85, 2.31, 9.17], [1.3, 2.96, 9.28], [3.16, 7.68, 9.36], [7.55, 7.34, 9.52], [10.59, 9.2, 9.78], [2.15, 0.26, 9.74], [8.32, 2.32, 10.33], [11.11, 5.44, 10.41], [9.8, 0.09, 10.33], [9.66, 7.33, 10.48], [9.81, 3.66, 10.74], [3.26, 6.06, 10.78], [6.54, 1.27, 10.83], [6.41, 8.46, 10.86], [3.12, 2.5, 11.11], [6.53, 4.78, 11.2], [4.63, 0.48, 11.22], [5.16, 6.8, 11.25], [8.57, 4.82, 12.01], [3.68, 4.45, 12.03], [1.12, 2.53, 12.04], [6.08, 2.87, 12.09], [7.66, 7.64, 12.42], [2.7, 7.3, 12.46], [5.27, 9.22, 12.48], [6.99, 0.05, 12.5], [3.53, 2.05, 13.3], [6.17, 5.29, 13.3], [4.95, 0.03, 13.35], [4.72, 7.3, 13.37], [4.84, 3.66, 13.67], [8.11, 6.05, 13.69], [1.6, 1.28, 13.71], [11.35, 8.43, 13.73], [8.06, 2.53, 14.04], [1.6, 4.8, 14.05], [9.52, 0.52, 14.1], [10.04, 6.82, 14.1], [3.64, 4.82, 14.91], [8.61, 4.45, 14.93], [6.05, 2.53, 14.94], [1.15, 2.87, 14.98], [2.73, 7.64, 15.32], [7.63, 7.3, 15.36], [10.19, 9.22, 15.37], [2.06, 0.05, 15.39], [8.46, 2.05, 16.2], [11.1, 5.29, 16.2], [0.02, 0.03, 16.25], [9.65, 7.3, 16.26], [9.77, 3.66, 16.57], [3.18, 6.05, 16.59], [6.53, 1.28, 16.61], [6.43, 8.43, 16.63], [3.14, 2.53, 16.93], [6.53, 4.8, 16.95], [4.59, 0.52, 16.99], [5.11, 6.82, 17.0], [8.57, 4.82, 17.8], [3.68, 4.45, 17.82], [1.12, 2.53, 17.83], [6.08, 2.87, 17.88], [7.66, 7.64, 18.21], [2.7, 7.3, 18.26], [5.27, 9.22, 18.27], [6.99, 0.05, 18.29], [3.53, 2.05, 19.09], [6.17, 5.29, 19.1], [4.95, 0.03, 19.14], [4.72, 7.3, 19.16], [4.84, 3.66, 19.46], [8.11, 6.05, 19.48], [1.6, 1.28, 19.5], [11.35, 8.43, 19.52], [8.06, 2.53, 19.83], [1.6, 4.8, 19.84], [9.52, 0.52, 19.89], [10.04, 6.82, 19.89], [3.64, 4.82, 20.7], [8.61, 4.45, 20.72], [6.05, 2.53, 20.73], [1.15, 2.87, 20.77], [2.73, 7.64, 21.09], [7.62, 7.34, 21.15], [10.22, 9.24, 21.18], [2.07, 0.09, 21.26], [8.49, 2.04, 21.95], [11.12, 5.27, 21.98], [9.85, 0.03, 21.99], [9.64, 7.32, 22.04], [9.78, 3.67, 22.35], [3.17, 6.05, 22.38], [6.58, 1.33, 22.46], [6.45, 8.42, 22.47], [3.19, 2.53, 22.69], [6.48, 4.82, 22.81], [4.6, 0.57, 22.81], [5.0, 7.03, 22.89], [8.62, 4.89, 23.53], [3.95, 4.46, 23.43], [1.1, 2.43, 23.54], [6.22, 2.92, 23.72], [7.8, 7.65, 23.96], [2.57, 7.15, 24.08], [5.66, 9.15, 24.47], [7.01, 0.11, 24.09], [3.51, 2.1, 24.83], [6.21, 5.47, 24.92], [4.83, 0.06, 24.93], [4.62, 7.27, 25.07], [4.82, 3.76, 25.23], [8.33, 6.01, 25.15], [1.46, 1.29, 25.13], [11.34, 8.43, 25.11], [7.97, 2.55, 26.27], [11.3, 4.63, 26.31], [3.11, 9.48, 25.72], [9.88, 7.23, 25.89], [3.54, 4.72, 26.4], [8.55, 4.54, 26.51], [5.93, 2.81, 26.64], [1.18, 2.53, 26.66], [6.96, 1.37, 53.5], [6.55, 8.96, 53.87], [5.4, 4.92, 53.66], [9.41, 6.24, 53.63], [4.68, 8.28, 52.58], [8.59, 9.12, 52.55], [9.23, 7.07, 51.78], [6.11, 4.55, 51.8], [7.06, 6.58, 51.42], [11.45, 7.36, 51.48], [7.58, 1.08, 51.14], [3.22, 0.33, 50.64], [5.42, 0.61, 50.61], [5.45, 7.81, 50.62], [6.95, 4.07, 49.9], [9.09, 8.12, 49.89], [6.02, 7.35, 48.66], [5.32, 1.33, 48.66], [7.81, 5.89, 48.51], [11.04, 8.28, 48.51], [7.55, 9.35, 47.04], [4.32, 6.96, 47.04], [9.34, 7.89, 46.89], [6.88, 4.37, 46.89], [5.26, 1.63, 45.72], [6.32, 7.21, 45.71], [6.72, 5.15, 44.94], [9.99, 7.48, 44.93], [7.85, -0.0, 44.8], [8.96, 5.45, 44.79], [8.4, 8.66, 43.97], [3.94, 7.98, 43.98], [6.18, 8.28, 43.83], [6.25, 1.18, 43.84], [10.99, 7.03, 43.06], [6.58, 6.22, 43.05], [6.91, 0.77, 41.88], [6.02, 9.07, 41.87], [11.86, 8.85, 41.73], [8.58, 6.48, 41.73], [5.09, 7.55, 40.26], [5.2, 0.38, 40.26], [6.88, 6.08, 40.11], [10.92, 7.33, 40.11], [5.96, 9.37, 38.94], [7.2, 0.63, 38.93], [10.77, 8.11, 38.16], [7.53, 5.68, 38.15], [8.55, 7.73, 38.02], [6.5, 3.65, 38.01], [5.93, 6.86, 37.18], [4.82, 1.41, 37.2], [7.06, 1.71, 37.05], [6.95, 8.92, 37.06], [8.53, 5.22, 36.27], [10.63, 9.19, 36.27], [7.61, 8.51, 35.1], [3.56, 7.26, 35.09], [9.4, 7.05, 34.95], [6.12, 4.67, 34.95], [5.97, 0.97, 33.48], [5.9, 8.12, 33.47], [10.92, 9.05, 33.33], [8.46, 5.53, 33.33], [3.49, 7.52, 32.11], [7.85, 8.28, 32.08], [8.3, 6.21, 31.37], [11.55, 8.64, 31.38], [6.11, 5.8, 30.93], [10.5, 6.56, 31.1], [6.74, 0.28, 30.52], [5.47, 9.1, 30.52], [7.67, 9.31, 30.21], [4.33, 7.12, 30.16], [12.39, 8.2, 29.48], [8.18, 7.18, 29.44], [5.08, 6.94, 28.27], [4.56, 0.39, 28.26], [6.74, 5.47, 28.44], [10.21, 7.64, 28.33], [3.62, 6.14, 53.5], [9.9, 4.19, 53.87], [8.75, 0.15, 53.66], [2.9, 1.47, 53.63], [8.02, 3.51, 52.58], [2.08, 4.35, 52.55], [2.72, 2.3, 51.78], [12.62, 9.32, 51.8], [10.41, 1.81, 51.42], [4.94, 2.59, 51.48], [4.24, 5.85, 51.14], [9.73, 5.1, 50.64], [2.07, 5.38, 50.61], [8.79, 3.04, 50.62], [3.6, 8.84, 49.9], [2.58, 3.35, 49.89], [9.37, 2.58, 48.66], [11.83, 6.1, 48.66], [1.3, 1.12, 48.51], [4.53, 3.51, 48.51], [10.9, 4.58, 47.04], [7.66, 2.19, 47.04], [2.83, 3.12, 46.89], [3.53, 9.13, 46.89], [11.77, 6.4, 45.72], [9.66, 2.44, 45.71], [0.21, 0.38, 44.94], [3.48, 2.71, 44.93], [4.5, 4.77, 44.8], [2.46, 0.68, 44.79], [1.89, 3.89, 43.97], [7.28, 3.21, 43.98], [9.52, 3.51, 43.83], [2.9, 5.95, 43.84], [4.48, 2.26, 43.06], [9.92, 1.45, 43.05], [3.56, 5.54, 41.88], [9.36, 4.3, 41.87], [5.35, 4.09, 41.73], [2.07, 1.71, 41.73], [8.43, 2.78, 40.26], [1.86, 5.15, 40.26], [10.22, 1.31, 40.11], [4.41, 2.56, 40.11], [9.3, 4.6, 38.94], [3.86, 5.4, 38.93], [4.26, 3.34, 38.16], [1.02, 0.91, 38.15], [2.04, 2.96, 38.02], [3.16, 8.42, 38.01], [9.28, 2.09, 37.18], [11.33, 6.18, 37.2], [3.71, 6.48, 37.05], [10.3, 4.15, 37.06], [2.02, 0.45, 36.27], [4.12, 4.42, 36.27], [10.95, 3.74, 35.1], [6.9, 2.49, 35.09], [2.89, 2.28, 34.95], [12.63, 9.44, 34.95], [2.62, 5.74, 33.48], [9.25, 3.35, 33.47], [4.41, 4.28, 33.33], [1.95, 0.76, 33.33], [6.82, 2.79, 32.17], [1.38, 3.58, 32.19], [1.8, 1.53, 31.41], [5.02, 3.83, 31.38], [9.4, 1.11, 31.16], [4.0, 1.82, 31.16], [3.41, 5.03, 30.46], [8.87, 4.25, 30.46], [11.1, 4.57, 30.23], [7.77, 2.28, 30.27], [5.97, 3.31, 29.51], [1.57, 2.52, 29.54], [8.42, 1.84, 28.27], [10.98, 5.44, 28.28], [0.58, 0.72, 28.3], [4.14, 2.59, 28.23]], "largest_force_eV_per_A": 0.062}, "notes_on_the_results": {"warnings": ["Alone, the slab of BiScO₃ has rearranged, moving an atom of Bi by 1.4 Å. Its bare levels are that slab's, and the work is measured against it."]}, "run_times": ["structure search with the learned potential PET-MAD and D3 (300 atoms): 1,081 s on 16 vCPUs (AMD EPYC).", "r²SCAN+rVV10 potentials and edges of a bulk crystal in our DFT code, 2 runs (20 atoms): 12 to 25 s each on 16 vCPUs (AMD EPYC, Intel Xeon).", "HSE06 band edges of a bulk crystal in our DFT code, 2 runs (20 atoms): 8 to 13 s each on 60 vCPUs (AMD EPYC).", "r²SCAN+rVV10 relaxation of a slab in our DFT code, 3 runs (140 to 300 atoms): 107 to 1,885 s each on 16 vCPUs (AMD EPYC, Intel Xeon).", "r²SCAN+rVV10 single point of a slab in our DFT code, 3 runs (140 to 300 atoms): 57 to 628 s each on 16 vCPUs (AMD EPYC, Intel Xeon)."]}